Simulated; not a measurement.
{"series": "Ordered monolayers: R = undec-10-enyl; bare RuAl(110); 5.32 molecules per nm²", "what_changes": "the head", "about": "These values are gathered from the members' own records, and the series may have further members that aren't given here. A pair of members is compared in the methods that have both. The methods disagree on it if two put it in opposite orders, each by more than any stated margin, and it's otherwise too close to tell if one is within that margin. Signs are counted likewise. A percentage is null where the mean size is within the margin. Agreement between methods doesn't show that they're right.", "quantities": [{"quantity": "the energy of the equation, per molecule, in eV", "methods_and_checks": ["Plane-wave PAW DFT in VASP 6.6.1, at 0 K with no vibrations. rev-vdW-DF2 relaxed the structures, and r²SCAN+rVV10, optB88-vdW and BEEF-vdW are single points on those. These calculations missed our marks against measured monolayers, as their changes of work function are off by 69 to 87%, mostly too negative, and their energies are unchecked. A second, harder search of 55 random layers found a packing over 0.1 eV lower for 3 of them, by up to 0.3 eV (16%). It moved their changes of work function, which depend strongly on the packing, by about 0.14 eV (12%) on average, and by up to 1.6 eV."], "members": [{"member": "R–COOH → RCOO* + ½ H₂", "rev-vdW-DF2": -2.21, "r²SCAN+rVV10": -2.29, "optB88-vdW": -2.71, "BEEF-vdW": -1.68}, {"member": "R–SH → RS* + ½ H₂", "rev-vdW-DF2": -2.8, "r²SCAN+rVV10": -2.93, "optB88-vdW": -3.1, "BEEF-vdW": -2.18}], "agreement": {"margin": 0.1, "all methods": {"on_each_member's_sign": {"agree": 2, "disagree": 0}, "on_each_pair's_order": {"agree": 1, "disagree": 0}}, "r²SCAN+rVV10 against rev-vdW-DF2": {"on_each_member's_sign": {"agree": 2, "disagree": 0}, "on_each_pair's_order": {"agree": 1, "disagree": 0}, "mean_difference": -0.105, "mean_absolute_difference_as_percent_of_the_mean_size": 4.2, "mean_absolute_difference_in_changes_between_members_as_percent_of_their_mean_size": 8.5}, "optB88-vdW against rev-vdW-DF2": {"on_each_member's_sign": {"agree": 2, "disagree": 0}, "on_each_pair's_order": {"agree": 1, "disagree": 0}, "mean_difference": -0.4, "mean_absolute_difference_as_percent_of_the_mean_size": 16.0, "mean_absolute_difference_in_changes_between_members_as_percent_of_their_mean_size": 33.9}, "BEEF-vdW against rev-vdW-DF2": {"on_each_member's_sign": {"agree": 2, "disagree": 0}, "on_each_pair's_order": {"agree": 1, "disagree": 0}, "mean_difference": 0.575, "mean_absolute_difference_as_percent_of_the_mean_size": 23.0, "mean_absolute_difference_in_changes_between_members_as_percent_of_their_mean_size": 15.3}}}, {"quantity": "the change of work function, in eV", "methods_and_checks": ["Plane-wave PAW DFT in VASP 6.6.1, at 0 K with no vibrations. rev-vdW-DF2 relaxed the structures, and r²SCAN+rVV10, optB88-vdW and BEEF-vdW are single points on those. These calculations missed our marks against measured monolayers, as their changes of work function are off by 69 to 87%, mostly too negative, and their energies are unchecked. A second, harder search of 55 random layers found a packing over 0.1 eV lower for 3 of them, by up to 0.3 eV (16%). It moved their changes of work function, which depend strongly on the packing, by about 0.14 eV (12%) on average, and by up to 1.6 eV."], "members": [{"member": "R–COOH → RCOO* + ½ H₂", "rev-vdW-DF2": -1.2, "r²SCAN+rVV10": -1.23, "optB88-vdW": -1.15, "BEEF-vdW": -1.06}, {"member": "R–SH → RS* + ½ H₂", "rev-vdW-DF2": -1.09, "r²SCAN+rVV10": -1.08, "optB88-vdW": -1.05, "BEEF-vdW": -0.95}], "agreement": {"margin": 0.3, "all methods": {"on_each_member's_sign": {"agree": 2, "disagree": 0}, "on_each_pair's_order": {"agree": 0, "disagree": 0, "too_close_to_tell": 1}}, "r²SCAN+rVV10 against rev-vdW-DF2": {"on_each_member's_sign": {"agree": 2, "disagree": 0}, "on_each_pair's_order": {"agree": 0, "disagree": 0, "too_close_to_tell": 1}, "mean_difference": -0.01, "mean_absolute_difference_as_percent_of_the_mean_size": 1.7, "mean_absolute_difference_in_changes_between_members_as_percent_of_their_mean_size": null}, "optB88-vdW against rev-vdW-DF2": {"on_each_member's_sign": {"agree": 2, "disagree": 0}, "on_each_pair's_order": {"agree": 0, "disagree": 0, "too_close_to_tell": 1}, "mean_difference": 0.045, "mean_absolute_difference_as_percent_of_the_mean_size": 3.9, "mean_absolute_difference_in_changes_between_members_as_percent_of_their_mean_size": null}, "BEEF-vdW against rev-vdW-DF2": {"on_each_member's_sign": {"agree": 2, "disagree": 0}, "on_each_pair's_order": {"agree": 0, "disagree": 0, "too_close_to_tell": 1}, "mean_difference": 0.14, "mean_absolute_difference_as_percent_of_the_mean_size": 12.2, "mean_absolute_difference_in_changes_between_members_as_percent_of_their_mean_size": null}}}]}